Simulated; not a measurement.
{"series": "Wet etching by HF₂⁻ with NH₄⁺, with 3 further water molecules: Si–OH, with OH or OSiH₃ on the centre", "what_changes": "the number of OSiH₃ groups on the centre", "about": "These values are gathered from the members' own records, and the series may have further members that aren't given here. A pair of members is compared in the methods that have both. The methods disagree on it if two put it in opposite orders, each by more than any stated margin, and it's otherwise too close to tell if one is within that margin. Signs are counted likewise. A percentage is null where the mean size is within the margin. Agreement between methods doesn't show that they're right.", "quantities": [{"quantity": "the free-energy barrier at 25 °C, in kJ/mol, as the largest rise from the separate reactants, their complex or an intermediate", "methods_and_checks": ["Each cluster is a free molecule, whose name gives the bond that breaks after a dash, or as atoms 1 and 2 of its SMILES, and one step's rate isn't a film's etch rate. The functionals' values are def2-TZVPD single points by PySCF 2.15.1, in SMD water unless another continuum is named, on B3LYP-D4's structures, which a learned potential proposed, and with B3LYP-D4's vibrations. Any CCSD(T) is Psi4 1.11's DLPNO, with MP2's correction to the basis limit and ωB97M-V's solvation. The separate reactants are the cluster alone, and the etchant with its waters, each at 1 mol/L but for water, which is pure. Every method's barrier is along the path whose top is the lowest found by ωB97M-V, though it may start from a minimum beside that path, and every method's highest free energy is on that same path, which needn't be the lowest by the other methods. These calculations missed their check against measurements. ωB97M-V's barriers are 13 kJ/mol (17%) off on average for molecules in water, and order 49 of 53 clearly different pairs rightly, but its differences are about as far off as the measured ones are large. Against films' etch rates it's 27 kJ/mol (30%) off for Si, Ge and their compounds, and 44 (54%) too low for metals' oxides. It orders only 24 of 35 clear pairs of films rightly, and wrongly makes nitride faster than silica in dilute HF, and Ge slower than Si in H₂O₂.", "The etchant's parts start together, and the cost of bringing them together from a dilute bath is left out."], "members": [{"member": "Si(OH)₃–OH", "note": "Associative. Its zero leaves out the coming together of HF₂⁻ and NH₄⁺ from a dilute bath, whose free energy is +11 kJ/mol by ωB97M-V at 1 mol/L, from three waters round each.", "ωB97M-V": 48.4, "PBE0-D3(BJ)": 46.8, "r²SCAN-D4": 40.8, "LC-ωPBE-D3(BJ)": 50.5, "CCSD(T)": 55.9, "ωB97M-V in C-PCM": 48.8}, {"member": "Si(OSiH₃)(OH)₂–OH", "note": "Associative. Its zero leaves out the coming together of HF₂⁻ and NH₄⁺ from a dilute bath, whose free energy is +11 kJ/mol by ωB97M-V at 1 mol/L, from three waters round each. Its record lists a doubt.", "ωB97M-V": 46.2, "PBE0-D3(BJ)": 44.1, "r²SCAN-D4": 37.9, "LC-ωPBE-D3(BJ)": 47.7, "ωB97M-V in C-PCM": 47.1}, {"member": "Si(OSiH₃)₂(OH)–OH", "note": "Associative. Its zero leaves out the coming together of HF₂⁻ and NH₄⁺ from a dilute bath, whose free energy is +11 kJ/mol by ωB97M-V at 1 mol/L, from three waters round each.", "ωB97M-V": 58.2, "PBE0-D3(BJ)": 57.4, "r²SCAN-D4": 46.9, "LC-ωPBE-D3(BJ)": 58.6, "ωB97M-V in C-PCM": 64.3}, {"member": "Si(OSiH₃)₃–OH", "note": "Associative. Its zero leaves out the coming together of HF₂⁻ and NH₄⁺ from a dilute bath, whose free energy is +11 kJ/mol by ωB97M-V at 1 mol/L, from three waters round each.", "ωB97M-V": 49.2, "PBE0-D3(BJ)": 55.5, "r²SCAN-D4": 47.7, "LC-ωPBE-D3(BJ)": 56.2, "ωB97M-V in C-PCM": 59.2}], "agreement": {"margin": 4.0, "all methods": {"on_each_member's_sign": {"agree": 4, "disagree": 0}, "on_each_pair's_order": {"agree": 2, "disagree": 0, "too_close_to_tell": 4}}, "PBE0-D3(BJ) against ωB97M-V": {"on_each_member's_sign": {"agree": 4, "disagree": 0}, "on_each_pair's_order": {"agree": 2, "disagree": 0, "too_close_to_tell": 4}, "mean_difference": 0.45, "mean_absolute_difference_as_percent_of_the_mean_size": 5.3, "mean_absolute_difference_in_changes_between_members_as_percent_of_their_mean_size": 70.7}, "r²SCAN-D4 against ωB97M-V": {"on_each_member's_sign": {"agree": 4, "disagree": 0}, "on_each_pair's_order": {"agree": 2, "disagree": 0, "too_close_to_tell": 4}, "mean_difference": -7.18, "mean_absolute_difference_as_percent_of_the_mean_size": 14.2, "mean_absolute_difference_in_changes_between_members_as_percent_of_their_mean_size": 81.8}, "LC-ωPBE-D3(BJ) against ωB97M-V": {"on_each_member's_sign": {"agree": 4, "disagree": 0}, "on_each_pair's_order": {"agree": 2, "disagree": 0, "too_close_to_tell": 4}, "mean_difference": 2.75, "mean_absolute_difference_as_percent_of_the_mean_size": 5.4, "mean_absolute_difference_in_changes_between_members_as_percent_of_their_mean_size": 55.4}, "ωB97M-V in C-PCM against ωB97M-V": {"on_each_member's_sign": {"agree": 4, "disagree": 0}, "on_each_pair's_order": {"agree": 3, "disagree": 0, "too_close_to_tell": 3}, "mean_difference": 4.35, "mean_absolute_difference_as_percent_of_the_mean_size": 8.6, "mean_absolute_difference_in_changes_between_members_as_percent_of_their_mean_size": 92.4}}}, {"quantity": "the path's highest free energy above the separate reactants at 25 °C, in kJ/mol", "methods_and_checks": ["Each cluster is a free molecule, whose name gives the bond that breaks after a dash, or as atoms 1 and 2 of its SMILES, and one step's rate isn't a film's etch rate. The functionals' values are def2-TZVPD single points by PySCF 2.15.1, in SMD water unless another continuum is named, on B3LYP-D4's structures, which a learned potential proposed, and with B3LYP-D4's vibrations. Any CCSD(T) is Psi4 1.11's DLPNO, with MP2's correction to the basis limit and ωB97M-V's solvation. The separate reactants are the cluster alone, and the etchant with its waters, each at 1 mol/L but for water, which is pure. Every method's barrier is along the path whose top is the lowest found by ωB97M-V, though it may start from a minimum beside that path, and every method's highest free energy is on that same path, which needn't be the lowest by the other methods. These calculations missed their check against measurements. ωB97M-V's barriers are 13 kJ/mol (17%) off on average for molecules in water, and order 49 of 53 clearly different pairs rightly, but its differences are about as far off as the measured ones are large. Against films' etch rates it's 27 kJ/mol (30%) off for Si, Ge and their compounds, and 44 (54%) too low for metals' oxides. It orders only 24 of 35 clear pairs of films rightly, and wrongly makes nitride faster than silica in dilute HF, and Ge slower than Si in H₂O₂.", "The etchant's parts start together, and the cost of bringing them together from a dilute bath is left out."], "members": [{"member": "Si(OH)₃–OH", "ωB97M-V": 48.4, "PBE0-D3(BJ)": 46.8, "r²SCAN-D4": 40.8, "LC-ωPBE-D3(BJ)": 50.5, "CCSD(T)": 55.9, "ωB97M-V in C-PCM": 48.8}, {"member": "Si(OSiH₃)(OH)₂–OH", "ωB97M-V": 46.2, "PBE0-D3(BJ)": 44.1, "r²SCAN-D4": 37.9, "LC-ωPBE-D3(BJ)": 47.7, "ωB97M-V in C-PCM": 47.1}, {"member": "Si(OSiH₃)₂(OH)–OH", "ωB97M-V": 58.2, "PBE0-D3(BJ)": 57.4, "r²SCAN-D4": 46.9, "LC-ωPBE-D3(BJ)": 58.6, "ωB97M-V in C-PCM": 64.3}, {"member": "Si(OSiH₃)₃–OH", "ωB97M-V": 49.2, "PBE0-D3(BJ)": 55.5, "r²SCAN-D4": 47.7, "LC-ωPBE-D3(BJ)": 56.2, "ωB97M-V in C-PCM": 59.2}], "agreement": {"margin": 4.0, "all methods": {"on_each_member's_sign": {"agree": 4, "disagree": 0}, "on_each_pair's_order": {"agree": 2, "disagree": 0, "too_close_to_tell": 4}}, "PBE0-D3(BJ) against ωB97M-V": {"on_each_member's_sign": {"agree": 4, "disagree": 0}, "on_each_pair's_order": {"agree": 2, "disagree": 0, "too_close_to_tell": 4}, "mean_difference": 0.45, "mean_absolute_difference_as_percent_of_the_mean_size": 5.3, "mean_absolute_difference_in_changes_between_members_as_percent_of_their_mean_size": 70.7}, "r²SCAN-D4 against ωB97M-V": {"on_each_member's_sign": {"agree": 4, "disagree": 0}, "on_each_pair's_order": {"agree": 2, "disagree": 0, "too_close_to_tell": 4}, "mean_difference": -7.18, "mean_absolute_difference_as_percent_of_the_mean_size": 14.2, "mean_absolute_difference_in_changes_between_members_as_percent_of_their_mean_size": 81.8}, "LC-ωPBE-D3(BJ) against ωB97M-V": {"on_each_member's_sign": {"agree": 4, "disagree": 0}, "on_each_pair's_order": {"agree": 2, "disagree": 0, "too_close_to_tell": 4}, "mean_difference": 2.75, "mean_absolute_difference_as_percent_of_the_mean_size": 5.4, "mean_absolute_difference_in_changes_between_members_as_percent_of_their_mean_size": 55.4}, "ωB97M-V in C-PCM against ωB97M-V": {"on_each_member's_sign": {"agree": 4, "disagree": 0}, "on_each_pair's_order": {"agree": 3, "disagree": 0, "too_close_to_tell": 3}, "mean_difference": 4.35, "mean_absolute_difference_as_percent_of_the_mean_size": 8.6, "mean_absolute_difference_in_changes_between_members_as_percent_of_their_mean_size": 92.4}}}]}